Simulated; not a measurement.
{"series": "Defects on a site of Zn in zinc-blende ZnSe, at the charge +2", "what_changes": "the guest", "about": "These values are gathered from the members' own records, and the series may have further members that aren't given here. A pair of members is compared in the methods that have both. The methods disagree on it if two put it in opposite orders, each by more than any stated margin, and it's otherwise too close to tell if one is within that margin. Signs are counted likewise. A percentage is null where the mean size is within the margin. Agreement between methods doesn't show that they're right.", "quantities": [{"quantity": "the relaxation volume with the Fermi level tied to the conduction band's edge, in Å³", "methods_and_checks": ["Plane-wave PAW DFT, from supercells' stresses, with each method on its own lattice. Against measurements, and as a share of their mean size, HSE06 missed the volumes of 12 dopants in Si, Ge, GaAs and diamond by 20% on average, the pressure shifts of 16 levels in Si, Ge, GaAs and InP by 19%, and the traceless dipoles of 6 defects in Si and diamond by 26%, with every clear sign right. Most of those levels' shifts are largely the band's own. No other host was checked, and so no oxide or nitride."], "members": [{"member": "Ge on a site of Zn", "HSE06": 34.8, "DD-r²SCAN": 33.9, "r²SCAN": 33.4}, {"member": "Pb on a site of Zn", "HSE06": 47.9, "DD-r²SCAN": 47.0, "r²SCAN": 46.9}, {"member": "Sn on a site of Zn", "HSE06": 44.0, "DD-r²SCAN": 43.2, "r²SCAN": 42.8}, {"member": "Ti on a site of Zn", "HSE06": 37.5, "DD-r²SCAN": 36.8, "r²SCAN": 35.5}], "agreement": {"margin": 0.7, "all methods": {"on_each_member's_sign": {"agree": 4, "disagree": 0}, "on_each_pair's_order": {"agree": 6, "disagree": 0}}, "DD-r²SCAN against HSE06": {"on_each_member's_sign": {"agree": 4, "disagree": 0}, "on_each_pair's_order": {"agree": 6, "disagree": 0}, "mean_difference": -0.825, "mean_absolute_difference_as_percent_of_the_mean_size": 2.0, "mean_absolute_difference_in_changes_between_members_as_percent_of_their_mean_size": 1.5}, "r²SCAN against HSE06": {"on_each_member's_sign": {"agree": 4, "disagree": 0}, "on_each_pair's_order": {"agree": 6, "disagree": 0}, "mean_difference": -1.4, "mean_absolute_difference_as_percent_of_the_mean_size": 3.4, "mean_absolute_difference_in_changes_between_members_as_percent_of_their_mean_size": 7.0}}}]}